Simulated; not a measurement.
{"formula": "Ag3F4", "space_group": "I-42d", "property": "magnetic ground state among collinear orders", "method": {"name": "r²SCAN", "program": "dft", "known_error": "On insulators without a U in our tests, it told rightly whether a magnet has a net moment or is an antiferromagnet in 124 of 135, missed measured ordered moments by 0.4 μB on average, and gave an order to 9 of 22 that really have none. Its competing phases and elements may have used any of our builds. Put on one zero, their energies agreed within 0.13 meV per atom in nine of ten, but about one magnetic run in fifty ended in another state."}, "notes": ["The moments are spins alone, and a site's is that within a sphere whose radius is about 0.4 of its atom's shortest bond.", "A label such as Ag1 counts that element's sites, in the structure's order."], "caution": "Some of these results are doubtful; see the notes after them.", "structure": {"cell": {"a": 6.901, "c": 7.927}, "sites": [["Ag", "4a", 0, 0, 0], ["Ag", "8d", 0.4206, 0.25, 0.125], ["F", "16e", 0.0574, 0.1974, 0.2948]], "relaxed_in": "r²SCAN", "starting_structure": "a guess, made by putting other elements into another crystal's structure, and relaxing or resizing it with learned potentials"}, "values": {"magnetic_order": "ferromagnetic", "kind_of_order_is_decided_in_this_method": true, "net_moment_μB_per_formula_unit": 1.0, "magnetisation_T": 0.12, "site_moments_μB": {"Ag1": 0.48, "Ag2": 0.07, "F": 0.09}, "list_of_orders": [{"order": "parallel spins", "energy_meV_per_magnetic_atom": 0}, {"order": "spins opposed in half of the Ag1–Ag1 pairs at 3.98 Å, all at 6.29 Å and none at 6.90 Å", "energy_meV_per_magnetic_atom": 2.4}, {"order": "spins opposed in 1/4 of the Ag1–Ag1 pairs at 3.98 Å, half at 6.29 Å and half at 6.90 Å", "energy_meV_per_magnetic_atom": 2.8}, {"order": "spins opposed in half of the Ag1–Ag1 pairs at 3.98 Å, half at 6.29 Å and half at 6.90 Å", "energy_meV_per_magnetic_atom": 3.3}, {"order": "spins opposed in all of the Ag1–Ag1 pairs at 3.98 Å, none at 6.29 Å and none at 6.90 Å", "energy_meV_per_magnetic_atom": 3.9}]}, "ground_state": {"method": "r²SCAN", "program": "dft", "energy_above_hull_meV_per_atom": 0}, "notes_on_the_results": {"notes": ["By their coarse meshes of k-points, the list's energies can be several meV off.", "Learned potentials relaxed some other structures of this formula and put them higher, and DFT didn't calculate them, so one may still be lower.", "This is the lowest state found from eight collinear starts. The list's distances and energies, per magnetic atom, are from rougher runs with fewer k-points, on the structure relaxed from parallel spins. With the full k-points, and relaxed only where that promised a gain, the best other state lies 2.4 meV per magnetic atom higher. The list leaves out further states, from +3.6 up. The atoms that count as magnetic here are 1/3 of the Ag.", "Without a U, the gap in r²SCAN of a compound with moments on an open d shell can be several times too narrow."]}}